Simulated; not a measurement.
{"material": "amorphous Al₅₉Si₄₁ oxynitride with 39% N", "family": "silicate, aluminate and oxynitride glasses", "design": {"Al": 59, "Mg": 0, "Sr": 0, "La": 0, "Y": 0, "Sc": 0, "Ta": 0, "Ti": 0, "nitrogen": 39}, "nominal_atomic_percent": {"Al": 24.31, "Si": 16.89, "O": 35.86, "N": 22.93}, "method": "One small cell of this glass, which a learned potential quenched from the melt. r²SCAN in the DFT code relaxed the atoms without spin, in a cell whose volume the potential had set, and HSE06 was run on the result. A gap lies between a cell's highest filled and lowest empty levels at Γ, so tail and defect states count. The formation energy is from the elements' crystals and O₂ and N₂ molecules, with no correction. The quench is many orders of magnitude faster than any real melt's, and the glass has no hydrogen or pores, so a deposited film may be denser or lighter. This composition may crystallise, unmix or lose nitrogen when it is really melted.", "check_against_measurements": "None of these values has been checked against measurements.", "atoms_in_the_cell": {"Al": 20, "N": 18, "O": 29, "Si": 13}, "shows_crystalline_order": false, "formation_energy_ev_per_atom": -2.249, "r2scan_gap_ev": 3.313, "hse06_gap_ev": 4.221, "relaxation": {"converged": true, "steps": 13, "energy_change_ev": -0.188, "largest_force_left_ev_per_angstrom": 0.021}, "structure_from_the_learned_potential": {"cubic_cell_side_angstrom": 9.775, "positions_angstrom": {"Al": [[6.372, 0.885, 2.692], [0.777, 4.401, 8.397], [3.57, 5.702, 4.417], [6.152, 5.921, 2.755], [9.007, 4.817, 1.114], [9.065, 6.88, 2.935], [7.966, 6.583, 5.533], [8.075, 0.012, 9.756], [5.085, 0.707, 9.446], [8.801, 9.47, 5.361], [8.81, 4.498, 3.867], [3.166, 2.725, 5.377], [0.716, 1.929, 0.591], [6.02, 8.297, 5.141], [6.963, 8.128, 7.891], [3.656, 5.527, 1.419], [8.976, 1.863, 7.605], [2.089, 3.947, 3.097], [4.959, 3.197, 1.835], [4.895, 7.562, 0.269]], "N": [[2.522, 1.65, 6.702], [7.591, 3.836, 5.018], [7.719, 0.147, 1.709], [3.908, 7.6, 4.645], [2.6, 4.026, 8.197], [7.639, 8.318, 6.16], [4.877, 7.32, 2.043], [3.433, 6.565, 9.299], [7.213, 2.665, 7.497], [9.621, 3.536, 7.124], [5.459, 4.876, 1.096], [9.729, 0.415, 6.723], [7.939, 5.432, 2.498], [0.674, 0.936, 2.245], [5.114, 4.871, 3.878], [4.965, 2.909, 5.822], [5.291, 4.568, 8.15], [2.483, 8.598, 7.166]], "O": [[3.542, 6.124, 6.644], [6.755, 6.968, 4.221], [4.015, 9.043, 9.47], [5.204, 8.221, 6.808], [5.29, 1.486, 1.221], [2.537, 4.293, 4.844], [9.735, 6.637, 1.227], [7.84, 4.797, 9.555], [0.527, 6.134, 8.517], [9.166, 1.303, 9.318], [6.534, 9.649, 8.848], [2.192, 1.6, 9.468], [8.169, 0.838, 4.13], [6.24, 6.905, 9.104], [5.955, 2.534, 3.252], [2.604, 5.778, 2.835], [7.704, 5.603, 6.937], [3.239, 3.678, 1.697], [4.559, 1.992, 8.349], [8.564, 8.182, 9.06], [9.286, 8.528, 3.542], [0.345, 3.916, 2.875], [1.657, 9.734, 4.769], [3.095, 9.426, 2.628], [0.41, 3.71, 0.3], [1.33, 8.407, 9.647], [5.51, 9.437, 3.753], [9.38, 6.105, 4.567], [2.671, 2.102, 3.729]], "Si": [[4.239, 8.421, 3.181], [8.055, 3.997, 6.699], [3.693, 7.744, 6.313], [3.713, 5.276, 8.078], [6.304, 5.194, 9.399], [2.839, 2.343, 8.208], [2.696, 8.177, 8.84], [5.946, 3.583, 4.584], [1.992, 0.657, 3.314], [1.603, 0.257, 6.417], [5.591, 3.019, 7.397], [8.98, 0.239, 2.795], [0.117, 7.314, 9.499]]}}, "structure_relaxed_by_dft": {"cubic_cell_side_angstrom": 9.775, "positions_angstrom": {"Al": [[6.273, 0.881, 2.65], [0.777, 4.412, 8.358], [3.529, 5.71, 4.222], [6.129, 5.966, 2.739], [9.016, 4.774, 1.141], [9.096, 6.862, 2.927], [7.965, 6.537, 5.56], [8.06, 0.024, 0.061], [5.055, 0.707, 9.475], [8.894, 9.475, 5.466], [8.755, 4.511, 3.852], [3.134, 2.811, 5.372], [0.726, 1.928, 0.601], [6.149, 8.347, 5.161], [7.013, 8.11, 7.93], [3.51, 5.378, 1.215], [8.991, 1.855, 7.648], [2.023, 3.927, 3.039], [4.942, 3.316, 1.986], [4.904, 7.504, 0.31]], "N": [[2.526, 1.681, 6.671], [7.55, 3.923, 5.05], [7.704, 0.185, 1.793], [3.774, 7.557, 4.58], [2.621, 4.032, 8.185], [7.709, 8.301, 6.198], [4.984, 7.443, 2.082], [3.433, 6.53, 9.299], [7.22, 2.622, 7.481], [9.628, 3.505, 7.124], [5.38, 4.946, 1.051], [0.026, 0.396, 6.839], [7.908, 5.458, 2.483], [0.675, 0.944, 2.256], [5.044, 4.762, 3.693], [4.934, 2.979, 5.815], [5.327, 4.557, 8.126], [2.531, 8.589, 7.153]], "O": [[3.603, 6.117, 6.644], [6.681, 6.901, 4.319], [4.025, 8.997, 9.479], [5.219, 8.248, 6.707], [5.238, 1.511, 1.245], [2.487, 4.358, 4.762], [9.768, 6.598, 1.222], [7.83, 4.734, 9.589], [0.531, 6.15, 8.493], [9.129, 1.325, 9.382], [6.535, 9.642, 8.9], [2.16, 1.579, 9.409], [8.357, 0.865, 4.257], [6.244, 6.896, 9.095], [6.02, 2.513, 3.277], [2.558, 5.745, 2.661], [7.766, 5.596, 7.003], [3.181, 3.602, 1.643], [4.555, 1.99, 8.35], [8.575, 8.191, 9.133], [9.292, 8.504, 3.509], [0.267, 3.935, 2.808], [1.622, 9.743, 4.779], [3.139, 9.501, 2.66], [0.45, 3.719, 0.272], [1.352, 8.394, 9.641], [5.509, 9.464, 3.848], [9.369, 6.088, 4.559], [2.623, 2.141, 3.745]], "Si": [[4.25, 8.453, 3.213], [8.065, 3.985, 6.722], [3.716, 7.715, 6.257], [3.751, 5.264, 8.043], [6.313, 5.171, 9.401], [2.849, 2.345, 8.181], [2.709, 8.148, 8.818], [5.938, 3.606, 4.579], [1.989, 0.679, 3.334], [1.643, 0.261, 6.438], [5.602, 3.002, 7.379], [8.987, 0.251, 2.866], [0.136, 7.298, 9.515]]}}, "run_times": ["a learned potential's quench at 7 K/ps in LAMMPS, 4 melts to a run, 4 runs (398 atoms): 4,699 to 4,838 s each on 4 vCPUs (AMD EPYC).", "a learned potential's quench of 6 small cells in LAMMPS (80 atoms): 304 s on 4 vCPUs (AMD EPYC).", "r²SCAN relaxation, 6 runs (78 to 80 atoms): 16 to 49 s each on 16 vCPUs (AMD EPYC, Intel Xeon).", "r²SCAN single point, 6 runs (78 to 80 atoms): 6 to 10 s each on 16 vCPUs (AMD EPYC, Intel Xeon).", "HSE06 single point, 6 runs (78 to 80 atoms): 19 to 32 s each on 16 vCPUs (AMD EPYC, Intel Xeon)."]}